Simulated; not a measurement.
{"series": "Ordered monolayers: R = dodecyl; bare Au(111); 3.43 molecules per nm²", "what_changes": "the head", "about": "These values are gathered from the members' own records, and the series may have further members that aren't given here. A pair of members is compared in the methods that have both. The methods disagree on it if two put it in opposite orders, each by more than any stated margin, and it's otherwise too close to tell if one is within that margin. Signs are counted likewise. A percentage is null where the mean size is within the margin. Agreement between methods doesn't show that they're right.", "quantities": [{"quantity": "the energy of the equation, per molecule, in eV", "methods_and_checks": ["Plane-wave PAW DFT in VASP 6.6.1, at 0 K with no vibrations. rev-vdW-DF2 relaxed the structures, and r²SCAN+rVV10, optB88-vdW and BEEF-vdW are single points on those. These calculations missed our marks against measured monolayers, as their changes of work function are off by 69 to 87%, mostly too negative, and their energies are unchecked. A second, harder search of 55 random layers found a packing over 0.1 eV lower for 3 of them, by up to 0.3 eV (16%). It moved their changes of work function, which depend strongly on the packing, by about 0.14 eV (12%) on average, and by up to 1.6 eV."], "members": [{"member": "R–PO(OH)₂ → RPO₃* + H₂", "rev-vdW-DF2": 0.33, "r²SCAN+rVV10": 0.28, "optB88-vdW": -0.12, "BEEF-vdW": 0.83}, {"member": "R–PO(OH)₂ → RPO₃H* + ½ H₂", "rev-vdW-DF2": -1.33, "r²SCAN+rVV10": -1.47, "optB88-vdW": -1.83, "BEEF-vdW": -0.79}, {"member": "R–SO₃H → RSO₃* + ½ H₂", "rev-vdW-DF2": -0.98, "r²SCAN+rVV10": -1.11, "optB88-vdW": -1.48, "BEEF-vdW": -0.57}], "agreement": {"margin": 0.1, "all methods": {"on_each_member's_sign": {"agree": 2, "disagree": 1}, "on_each_pair's_order": {"agree": 3, "disagree": 0}}, "r²SCAN+rVV10 against rev-vdW-DF2": {"on_each_member's_sign": {"agree": 3, "disagree": 0}, "on_each_pair's_order": {"agree": 3, "disagree": 0}, "mean_difference": -0.107, "mean_absolute_difference_as_percent_of_the_mean_size": 12.1, "mean_absolute_difference_in_changes_between_members_as_percent_of_their_mean_size": 5.4}, "optB88-vdW against rev-vdW-DF2": {"on_each_member's_sign": {"agree": 2, "disagree": 1}, "on_each_pair's_order": {"agree": 3, "disagree": 0}, "mean_difference": -0.483, "mean_absolute_difference_as_percent_of_the_mean_size": 54.9, "mean_absolute_difference_in_changes_between_members_as_percent_of_their_mean_size": 3.0}, "BEEF-vdW against rev-vdW-DF2": {"on_each_member's_sign": {"agree": 3, "disagree": 0}, "on_each_pair's_order": {"agree": 3, "disagree": 0}, "mean_difference": 0.483, "mean_absolute_difference_as_percent_of_the_mean_size": 54.9, "mean_absolute_difference_in_changes_between_members_as_percent_of_their_mean_size": 7.8}}}, {"quantity": "the change of work function, in eV", "methods_and_checks": ["Plane-wave PAW DFT in VASP 6.6.1, at 0 K with no vibrations. rev-vdW-DF2 relaxed the structures, and r²SCAN+rVV10, optB88-vdW and BEEF-vdW are single points on those. These calculations missed our marks against measured monolayers, as their changes of work function are off by 69 to 87%, mostly too negative, and their energies are unchecked. A second, harder search of 55 random layers found a packing over 0.1 eV lower for 3 of them, by up to 0.3 eV (16%). It moved their changes of work function, which depend strongly on the packing, by about 0.14 eV (12%) on average, and by up to 1.6 eV."], "members": [{"member": "R–PO(OH)₂ → RPO₃* + H₂", "rev-vdW-DF2": -0.08, "r²SCAN+rVV10": 0.14, "optB88-vdW": -0.02, "BEEF-vdW": 0.23}, {"member": "R–PO(OH)₂ → RPO₃H* + ½ H₂", "rev-vdW-DF2": -0.81, "r²SCAN+rVV10": -0.68, "optB88-vdW": -0.77, "BEEF-vdW": -0.58}, {"member": "R–SO₃H → RSO₃* + ½ H₂", "rev-vdW-DF2": 0.67, "r²SCAN+rVV10": 0.84, "optB88-vdW": 0.71, "BEEF-vdW": 0.9}], "agreement": {"margin": 0.3, "all methods": {"on_each_member's_sign": {"agree": 2, "disagree": 0, "too_close_to_tell": 1}, "on_each_pair's_order": {"agree": 3, "disagree": 0}}, "r²SCAN+rVV10 against rev-vdW-DF2": {"on_each_member's_sign": {"agree": 2, "disagree": 0, "too_close_to_tell": 1}, "on_each_pair's_order": {"agree": 3, "disagree": 0}, "mean_difference": 0.173, "mean_absolute_difference_as_percent_of_the_mean_size": 33.3, "mean_absolute_difference_in_changes_between_members_as_percent_of_their_mean_size": 6.1}, "optB88-vdW against rev-vdW-DF2": {"on_each_member's_sign": {"agree": 2, "disagree": 0, "too_close_to_tell": 1}, "on_each_pair's_order": {"agree": 3, "disagree": 0}, "mean_difference": 0.0467, "mean_absolute_difference_as_percent_of_the_mean_size": 9.0, "mean_absolute_difference_in_changes_between_members_as_percent_of_their_mean_size": 1.4}, "BEEF-vdW against rev-vdW-DF2": {"on_each_member's_sign": {"agree": 2, "disagree": 0, "too_close_to_tell": 1}, "on_each_pair's_order": {"agree": 3, "disagree": 0}, "mean_difference": 0.257, "mean_absolute_difference_as_percent_of_the_mean_size": 49.4, "mean_absolute_difference_in_changes_between_members_as_percent_of_their_mean_size": 5.4}}}]}